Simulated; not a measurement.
{"material": "amorphous Si₆₀Mg₄₀ oxide", "family": "silicate, aluminate and oxynitride glasses", "design": {"Al": 0, "Mg": 40, "Sr": 0, "La": 0, "Y": 0, "Sc": 0, "Ta": 0, "Ti": 0, "nitrogen": 0}, "nominal_atomic_percent": {"Si": 23.08, "Mg": 15.38, "O": 61.54}, "method": "One small cell of this glass, which a learned potential quenched from the melt. r²SCAN in the DFT code relaxed the atoms without spin, in a cell whose volume the potential had set, and HSE06 was run on the result. A gap lies between a cell's highest filled and lowest empty levels at Γ, so tail and defect states count. The formation energy is from the elements' crystals and O₂ and N₂ molecules, with no correction. The quench is many orders of magnitude faster than any real melt's, and the glass has no hydrogen or pores, so a deposited film may be denser or lighter. This composition may crystallise or unmix when it is really melted.", "check_against_measurements": "None of these values has been checked against measurements.", "atoms_in_the_cell": {"Mg": 12, "O": 48, "Si": 18}, "shows_crystalline_order": false, "formation_energy_ev_per_atom": -2.922, "r2scan_gap_ev": 4.603, "hse06_gap_ev": 5.699, "relaxation": {"converged": true, "steps": 11, "energy_change_ev": -0.125, "largest_force_left_ev_per_angstrom": 0.028}, "structure_from_the_learned_potential": {"cubic_cell_side_angstrom": 10.113, "positions_angstrom": {"Mg": [[1.617, 6.064, 8.695], [4.474, 0.881, 0.619], [4.888, 0.565, 4.452], [3.578, 4.513, 0.373], [1.503, 6.232, 2.537], [6.467, 1.6, 8.856], [8.498, 6.213, 9.339], [7.421, 6.484, 6.62], [9.899, 8.821, 1.958], [9.041, 4.416, 2.057], [7.499, 1.336, 2.247], [9.982, 5.285, 5.203]], "O": [[9.834, 9.863, 8.063], [6.059, 7.766, 0.469], [4.26, 7.354, 2.396], [1.146, 5.832, 6.857], [3.898, 9.959, 2.972], [0.133, 5.471, 9.793], [6.019, 3.179, 9.914], [7.237, 9.651, 8.77], [6.453, 0.288, 0.901], [3.879, 2.005, 6.254], [1.557, 6.037, 4.417], [4.365, 9.708, 6.253], [9.397, 0.72, 1.846], [3.146, 6.489, 9.91], [2.228, 0.469, 7.666], [7.244, 3.261, 2.196], [1.427, 2.518, 5.38], [3.243, 4.554, 5.828], [3.251, 7.267, 6.085], [9.897, 3.69, 3.653], [4.616, 0.961, 8.673], [8.707, 8.762, 3.748], [8.53, 8.443, 0.616], [4.308, 8.233, 8.302], [0.058, 3.079, 0.8], [8.408, 6.377, 4.962], [1.731, 8.417, 9.008], [9.377, 1.119, 4.677], [9.22, 3.533, 5.966], [3.562, 2.766, 3.873], [9.76, 3.151, 8.426], [6.862, 0.553, 4.031], [3.592, 9.115, 0.581], [5.379, 5.258, 1.35], [1.635, 1.818, 2.379], [6.837, 6.969, 2.896], [2.367, 4.489, 2.075], [7.476, 2.25, 7.423], [3.855, 2.605, 1.229], [9.517, 6.509, 2.595], [5.868, 7.449, 6.255], [7.812, 5.118, 0.637], [8.025, 9.549, 6.205], [1.149, 0.72, 10.091], [7.936, 4.968, 7.729], [1.748, 8.239, 2.252], [2.091, 3.994, 9.222], [8.478, 7.557, 7.897]], "Si": [[8.422, 9.141, 7.722], [8.332, 7.119, 3.545], [2.363, 5.953, 5.788], [9.995, 2.615, 4.833], [4.518, 8.081, 6.685], [2.963, 3.025, 5.373], [6.598, 4.108, 0.949], [2.823, 2.959, 2.403], [8.471, 3.472, 7.452], [0.528, 3.903, 9.54], [5.675, 6.836, 1.772], [1.175, 9.955, 8.711], [8.213, 10.071, 4.705], [3.28, 8.026, 9.504], [7.105, 9.042, 0.225], [3.786, 0.77, 7.33], [3.311, 8.697, 2.201], [0.51, 1.551, 1.251]]}}, "structure_relaxed_by_dft": {"cubic_cell_side_angstrom": 10.113, "positions_angstrom": {"Mg": [[1.72, 5.898, 8.693], [4.436, 0.765, 0.65], [4.867, 0.605, 4.425], [3.755, 4.334, 0.309], [1.539, 6.16, 2.531], [6.342, 1.764, 8.886], [8.597, 6.185, 9.27], [7.41, 6.476, 6.62], [9.894, 8.794, 1.972], [9.01, 4.418, 1.995], [7.495, 1.342, 2.231], [9.989, 5.305, 5.281]], "O": [[9.778, 9.883, 8.113], [6.044, 7.83, 0.53], [4.262, 7.357, 2.464], [1.207, 5.784, 6.862], [3.903, 9.955, 2.946], [0.202, 5.41, 9.796], [5.807, 3.46, 9.8], [7.169, 9.631, 8.742], [6.444, 0.364, 0.845], [3.823, 2.038, 6.33], [1.535, 6.012, 4.412], [4.343, 9.747, 6.245], [9.389, 0.719, 1.882], [3.193, 6.445, 9.861], [2.176, 0.437, 7.682], [7.246, 3.238, 2.0], [1.408, 2.613, 5.354], [3.286, 4.568, 5.776], [3.265, 7.273, 6.044], [9.847, 3.694, 3.604], [4.555, 0.989, 8.7], [8.716, 8.779, 3.761], [8.531, 8.528, 0.611], [4.221, 8.288, 8.278], [0.054, 3.042, 0.79], [8.421, 6.385, 4.975], [1.678, 8.396, 9.064], [9.373, 1.136, 4.674], [9.189, 3.528, 5.941], [3.597, 2.666, 3.907], [9.826, 3.148, 8.389], [6.862, 0.577, 4.024], [3.576, 9.058, 0.596], [5.4, 5.302, 1.423], [1.647, 1.799, 2.391], [6.863, 7.01, 2.927], [2.46, 4.429, 2.079], [7.489, 2.265, 7.512], [3.919, 2.49, 1.289], [9.52, 6.552, 2.58], [5.874, 7.498, 6.304], [7.809, 5.197, 0.585], [8.014, 9.56, 6.206], [1.144, 0.686, 0.019], [8.005, 4.967, 7.71], [1.753, 8.202, 2.278], [2.159, 3.903, 9.247], [8.488, 7.56, 7.877]], "Si": [[8.381, 9.143, 7.731], [8.355, 7.132, 3.564], [2.379, 5.95, 5.759], [9.974, 2.642, 4.801], [4.501, 8.112, 6.681], [2.965, 3.038, 5.375], [6.576, 4.208, 0.872], [2.869, 2.903, 2.42], [8.515, 3.456, 7.454], [0.585, 3.838, 9.547], [5.686, 6.875, 1.821], [1.127, 9.928, 8.749], [8.212, 10.091, 4.709], [3.236, 7.997, 9.504], [7.096, 9.086, 0.213], [3.726, 0.768, 7.358], [3.304, 8.671, 2.224], [0.504, 1.536, 1.281]]}}, "run_times": ["a learned potential's quench at 7 K/ps in LAMMPS, 4 melts to a run, 4 runs (398 to 400 atoms): 2,809 to 3,095 s each on 4 vCPUs (AMD EPYC).", "a learned potential's quench of 6 small cells in LAMMPS (78 atoms): 199 s on 4 vCPUs (AMD EPYC).", "r²SCAN relaxation, 6 runs (78 atoms): 17 to 41 s each on 16 vCPUs (AMD EPYC, Intel Xeon).", "r²SCAN single point, 6 runs (78 atoms): 6 to 7 s each on 16 vCPUs (AMD EPYC).", "HSE06 single point, 6 runs (78 atoms): 12 to 29 s each on 16 vCPUs (AMD EPYC, Intel Xeon)."]}